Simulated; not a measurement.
{"property": "how strain changes a point defect's energies", "host": "bixbyite In2O3", "formula": "In2O3", "defect": "Ru on a site of In", "symbol": "Ru_In", "method": "Plane-wave PAW DFT, in a supercell of 160 sites with one k-point away from Γ, Gaussian smearing of 0.01 eV and no symmetry, at 0 K and without vibrations, dispersion or spin–orbit coupling. Each charge starts from its own lowest site, structure and spin, which a search of many sites, rebonded shapes and random moves had found in r²SCAN and HSE06, without strain. HSE06 relaxed the atoms to 0.005 eV/Å without strain, and to 0.01 at each strain of the series. DD-r²SCAN and r²SCAN each moved the atoms again, without strain. Each method has its own lattice and elastic constants, and its cutoff's middle is 510 eV in HSE06, 570 eV in DD-r²SCAN and 570 eV in r²SCAN. DD-r²SCAN is a dielectric-dependent global hybrid on r²SCAN, whose 23.2% of exact exchange is the inverse of r²SCAN's optical permittivity. Each relaxed cell was searched for lower electronic states, with an open shell's net spin held. A strained one starts from the unstrained structure and magnetic order, so another form may come lower under strain. Dipoles come from the stress less the perfect supercell's, averaged over the defect's own symmetry. Charged formation energies have Kumagai and Oba's correction, with r²SCAN's static permittivity and its slope in the strain. Their dipoles take the band edge's own slope, in place of the program's estimated offset.", "known_error": "Against measurements, and as a share of their mean size, HSE06 missed the volumes of 12 dopants in Si, Ge, GaAs and diamond by 20% on average, the pressure shifts of 16 levels in Si, Ge, GaAs and InP by 19%, and the traceless dipoles of 6 defects in Si and diamond by 26%, with every clear sign right. Most of those levels' shifts are largely the band's own. No other host was checked, and so no oxide or nitride.", "definitions": "Strain and stress are positive in tension. The conventional cell's a lies along x and its b in the plane of x and y, and tensors are listed as xx, yy, zz, yz, xz and xy. The elastic dipole is minus the formation energy's slope in the strain, with the atoms' chemical potentials fixed. The relaxation volume is that energy's slope in the pressure, where 1 Å³ is 6.24 meV/GPa. It's the crystal's change of volume at a fixed number of sites. An atom's listed neighbours are only its nearest, and may leave out bonds that are over about a tenth longer. A charged defect's values depend on where its electrons go, and have the Fermi level tied to the valence band's top unless they name the conduction band. Where a strain splits either edge, dipoles and slopes take its mean, while the series takes the highest valence state and the lowest conduction one. Under biaxial strain the crystal is a film on the named plane with a free face, and under uniaxial stress a bar along the named direction with free sides, both by linear elasticity. Planes or directions that are alike in HSE06 are listed apart where another method tells them apart. They may be alike only by chance. Otherwise that method's state has less symmetry, or a slight distortion was averaged away in HSE06, and then which of them is singled out is arbitrary. Slopes are for the printed orientation under each equivalent plane or direction. The series takes at each sign the one that lowers the energy most, as if the defect could turn. Each charge is oriented and turned by itself, so the difference of two charges' printed slopes needn't be a level's. The values hold only for the printed form and its copies under the host's symmetry. Any form on an unlike site or along an unlike bond wasn't strained, though it can lie close in energy and have slopes of the other sign.", "notes": ["All the methods share a supercell and k-point that needn't have the host's symmetry. Where an unpaired electron has nearly equal orbitals to choose from, that can pick one or turn the dipole.", "In DD-r²SCAN the program doubted the state or energy of the charge 0 (changed_orbitals)."], "host_crystal": {"space_group": "Ia-3", "a_b_c_Å": {"HSE06": [10.139, 10.139, 10.139], "DD-r²SCAN": [10.079, 10.079, 10.079], "r²SCAN": [10.157, 10.157, 10.157]}, "volume_per_atom_Å3": {"HSE06": 13.03, "DD-r²SCAN": 12.8, "r²SCAN": 13.1}, "bulk_modulus_GPa": {"HSE06": 171, "DD-r²SCAN": 186, "r²SCAN": 169}, "elastic_constants_in_HSE06_GPa": {"C11": 260, "C12": 127, "C44": 67}, "band_gap_eV": {"HSE06": 2.64, "DD-r²SCAN": 3.67, "r²SCAN": 1.67}, "gap_under_pressure_meV_per_GPa": {"HSE06": 37.1, "DD-r²SCAN": 35.6, "r²SCAN": 33.7}, "dipole_to_add_per_unit_charge_for_the_conduction_band_in_HSE06_eV": [6.3, 6.3, 6.3, 0.0, 0.0, 0.0]}, "states": [{"charge": 2, "net_spin_μB": 3, "structure_in_HSE06": {"point_group_within_0.04_Å": "-3", "in_words": "One Ru has 6 O at 1.96 Å, and lies on a site of In, which in the perfect crystal has 6 neighbours at a mean 2.18 Å. The largest moments, in μB, are 2.15 on Ru, 0.10 on O, 0.10 on O and 0.10 on O.", "nearest_atoms_Å": ["Ru 0.00 0.00 0.00", "O -1.25 -1.29 -0.80", "O 0.80 -1.25 1.29", "O -0.80 1.25 -1.29", "O -1.29 0.80 1.25", "O 1.25 1.29 0.80", "O 1.29 -0.80 -1.25"]}, "Bader_charges_and_volumes_in_HSE06": "Ru +2.24 e and 10.1 Å³; the perfect host's In +1.97 e and 12.1 Å³; the perfect host's O -1.32 e and 13.6 Å³", "elastic_dipole_eV": {"HSE06": [-4.7, -4.7, -4.7, -1.6, -1.6, 1.6], "DD-r²SCAN": [-4.9, -4.9, -4.9, -1.5, -1.5, 1.5], "r²SCAN": [-4.1, -4.1, -4.1, -1.3, -1.3, 1.3]}, "relaxation_volume_Å3": {"HSE06": -4.4, "DD-r²SCAN": -4.2, "r²SCAN": -3.9}, "relaxation_volume_with_the_Fermi_level_at_the_conduction_band_Å3": {"HSE06": 7.5, "DD-r²SCAN": 7.2, "r²SCAN": 6.9}, "slopes_of_the_formation_energy": {"meV_per_%_of_biaxial_strain": {"(0 0 1), (0 1 0), (1 0 0)": {"HSE06": 48, "DD-r²SCAN": 48, "r²SCAN": 41}}, "meV_per_%_of_strain_under_uniaxial_stress": {"[1 1 0], [1 0 -1], [0 1 -1]": {"HSE06": -4, "DD-r²SCAN": -3, "r²SCAN": -3}, "[1 -1 0], [1 0 1], [0 1 1]": {"HSE06": 37, "DD-r²SCAN": 36, "r²SCAN": 31}}}}, {"charge": 1, "net_spin_μB": 2, "structure_in_HSE06": {"point_group_within_0.04_Å": "-1", "in_words": "One Ru has 6 O at 1.97 to 2.05 Å, and lies on a site of In, which in the perfect crystal has 6 neighbours at a mean 2.18 Å. The largest moments, in μB, are 1.60 on Ru, 0.10 on O and 0.10 on O.", "nearest_atoms_Å": ["Ru 0.00 0.00 0.00", "O 0.82 -1.24 1.29", "O -0.82 1.24 -1.29", "O -1.27 -1.34 -0.88", "O -1.32 0.88 1.30", "O 1.27 1.34 0.88", "O 1.32 -0.88 -1.30"]}, "Bader_charges_and_volumes_in_HSE06": "Ru +1.96 e and 11.3 Å³", "elastic_dipole_eV": {"HSE06": [-7.3, -6.2, -5.8, 0.0, -0.6, 0.8], "DD-r²SCAN": [-7.4, -6.4, -6.0, 0.1, -0.5, 0.5], "r²SCAN": [-6.6, -5.6, -5.3, 0.2, -0.4, 0.4]}, "relaxation_volume_Å3": {"HSE06": -6.0, "DD-r²SCAN": -5.7, "r²SCAN": -5.5}, "relaxation_volume_with_the_Fermi_level_at_the_conduction_band_Å3": {"HSE06": -0.1, "DD-r²SCAN": 0.0, "r²SCAN": -0.1}, "slopes_of_the_formation_energy": {"meV_per_%_of_biaxial_strain": {"(0 0 1)": {"HSE06": 79, "DD-r²SCAN": 77, "r²SCAN": 70}, "(0 1 0)": {"HSE06": 71, "DD-r²SCAN": 69, "r²SCAN": 63}, "(1 0 0)": {"HSE06": 49, "DD-r²SCAN": 50, "r²SCAN": 42}}, "meV_per_%_of_strain_under_uniaxial_stress": {"[1 1 0], [0 1 -1]": {"HSE06": 16, "DD-r²SCAN": 19, "r²SCAN": 17}, "[1 -1 0]": {"HSE06": 37, "DD-r²SCAN": 34, "r²SCAN": 29}, "[1 0 -1]": {"HSE06": 15, "DD-r²SCAN": 17, "r²SCAN": 16}, "[1 0 1]": {"HSE06": 32, "DD-r²SCAN": 31, "r²SCAN": 27}, "[0 1 1]": {"HSE06": 17, "DD-r²SCAN": 16, "r²SCAN": 12}}}}, {"charge": 0, "net_spin_μB": 1, "structure_in_HSE06": {"point_group_within_0.04_Å": "-3", "in_words": "One Ru has 6 O at 2.08 to 2.09 Å, and lies on a site of In, which in the perfect crystal has 6 neighbours at a mean 2.18 Å. The largest moments, in μB, are 0.89 on Ru.", "nearest_atoms_Å": ["Ru 0.00 0.00 0.00", "O -1.30 -1.35 -0.92", "O 0.92 -1.30 1.34", "O -0.92 1.30 -1.34", "O -1.35 0.92 1.30", "O 1.30 1.35 0.92", "O 1.35 -0.92 -1.30"]}, "Bader_charges_and_volumes_in_HSE06": "Ru +1.60 e and 12.8 Å³", "elastic_dipole_eV": {"HSE06": [-6.0, -6.0, -6.0, 0.3, 0.3, -0.3], "DD-r²SCAN": [-5.9, -5.9, -5.9, 0.4, 0.4, -0.4], "r²SCAN": [-6.0, -4.6, -5.7, 0.6, 0.1, -0.7]}, "relaxation_volume_Å3": {"HSE06": -5.6, "DD-r²SCAN": -5.0, "r²SCAN": -5.1}, "slopes_of_the_formation_energy": {"meV_per_%_of_biaxial_strain": {"(0 0 1)": {"HSE06": 61, "DD-r²SCAN": 58, "r²SCAN": 49}, "(0 1 0)": {"HSE06": 61, "DD-r²SCAN": 58, "r²SCAN": 70}, "(1 0 0)": {"HSE06": 61, "DD-r²SCAN": 58, "r²SCAN": 43}}, "meV_per_%_of_strain_under_uniaxial_stress": {"[1 1 0], [1 0 -1], [0 1 -1]": {"HSE06": 25, "DD-r²SCAN": 25, "r²SCAN": 25}, "[1 -1 0], [0 1 1]": {"HSE06": 17, "DD-r²SCAN": 15, "r²SCAN": 7}, "[1 0 1]": {"HSE06": 17, "DD-r²SCAN": 15, "r²SCAN": 22}}}}], "levels": [{"transition": "(+2/+1)", "above_the_valence_band_eV": {"HSE06": 1.32, "DD-r²SCAN": 1.75, "r²SCAN": 0.95}, "growth_of_its_distance_from_the_valence_band_meV_per_GPa": {"HSE06": -10, "DD-r²SCAN": -9, "r²SCAN": -10}, "growth_of_its_distance_from_the_conduction_band_meV_per_GPa": {"HSE06": 47, "DD-r²SCAN": 45, "r²SCAN": 44}}, {"transition": "(+1/0)", "notes": ["In r²SCAN it lies outside the gap."], "above_the_valence_band_eV": {"HSE06": 2.47, "DD-r²SCAN": 2.96, "r²SCAN": 1.97}, "growth_of_its_distance_from_the_valence_band_meV_per_GPa": {"HSE06": 3, "DD-r²SCAN": 4, "r²SCAN": 2}, "growth_of_its_distance_from_the_conduction_band_meV_per_GPa": {"HSE06": 34, "DD-r²SCAN": 32, "r²SCAN": 31}}], "agreement_of_the_methods": "Each of the defect's volumes and slopes has 3 methods. Of the 24 that aren't close to zero, they agree on every sign, and their range is a median 14% of the largest size. They agree on the order of the charges' volumes.", "series_in_HSE06": {"hydrostatic_pressure": {"volume_change_%": [-1.5, 0.0, 1.5], "pressure_GPa": [2.66, 0.0, -2.47], "band_gap_eV": [2.734, 2.637, 2.543], "charge_+2": {"change_in_formation_energy_meV": [-71, 0, 65], "the_same_at_the_conduction_band_meV": [122, 0, -124], "mean_distance_from_Ru_to_its_6_nearest_O_Å": [1.957, 1.963, 1.969]}, "charge_+1": {"change_in_formation_energy_meV": [-98, 0, 94], "the_same_at_the_conduction_band_meV": [-1, 0, 0], "mean_distance_from_Ru_to_its_6_nearest_O_Å": [2.013, 2.02, 2.027]}, "charge_0": {"change_in_formation_energy_meV": [-91, 0, 88], "mean_distance_from_Ru_to_its_6_nearest_O_Å": [2.077, 2.085, 2.094]}, "(+2/+1)_above_the_valence_band_eV": [1.297, 1.325, 1.353], "(+1/0)_above_the_valence_band_eV": [2.477, 2.47, 2.464]}, "biaxial_strain_on_(0 0 1)_unless_another_is_named": {"strain_%": [-2.0, -1.0, 0.0, 1.0, 2.0], "stress_GPa": [-5.54, -2.7, 0.0, 2.56, 4.99], "volume_change_per_unit_strain": 1.02, "band_gap_eV": [2.72, 2.685, 2.637, 2.558, 2.467], "rise_of_the_valence_top_beyond_its_mean_slope_meV": [38, 15, 0, 13, 33], "charge_+2": {"change_in_formation_energy_meV": [-30, -19, 0, 68, 143], "the_same_at_the_conduction_band_meV": [135, 76, 0, -90, -198], "mean_distance_from_Ru_to_its_6_nearest_O_Å": [1.955, 1.959, 1.963, 1.967, 1.971]}, "charge_+1": {"plane": ["(0 0 1)", "(0 0 1)", null, "(1 0 0)", "(1 0 0)"], "change_in_formation_energy_meV": [-122, -64, 0, 60, 123], "the_same_at_the_conduction_band_meV": [-40, -16, 0, -20, -48], "mean_distance_from_Ru_to_its_6_nearest_O_Å": [2.011, 2.015, 2.02, 2.025, 2.031]}, "charge_0": {"change_in_formation_energy_meV": [-145, -67, 0, 57, 110], "mean_distance_from_Ru_to_its_6_nearest_O_Å": [2.073, 2.079, 2.085, 2.091, 2.098]}, "(+2/+1)_above_the_valence_band_eV": [1.233, 1.28, 1.325, 1.316, 1.305], "(+1/0)_above_the_valence_band_eV": [2.448, 2.467, 2.47, 2.468, 2.457]}, "uniaxial_stress_along_[1 1 0]_unless_another_is_named": {"strain_%": [-1.0, 0.0, 1.0], "stress_GPa": [-1.81, 0.0, 1.74], "volume_change_per_unit_strain": 0.35, "band_gap_eV": [2.654, 2.637, 2.612], "rise_of_the_valence_top_beyond_its_mean_slope_meV": [5, 0, 3], "charge_+2": {"direction": ["[1 -1 0]", null, "[1 1 0]"], "change_in_formation_energy_meV": [-26, 0, 0], "the_same_at_the_conduction_band_meV": [7, 0, -51], "mean_distance_from_Ru_to_its_6_nearest_O_Å": [1.962, 1.963, 1.964]}, "charge_+1": {"direction": ["[1 -1 0]", null, "[1 0 -1]"], "change_in_formation_energy_meV": [-31, 0, 18], "the_same_at_the_conduction_band_meV": [-14, 0, -8], "mean_distance_from_Ru_to_its_6_nearest_O_Å": [2.019, 2.02, 2.022]}, "charge_0": {"direction": ["[1 1 0]", null, "[1 -1 0]"], "change_in_formation_energy_meV": [-25, 0, 16], "mean_distance_from_Ru_to_its_6_nearest_O_Å": [2.083, 2.085, 2.087]}, "(+2/+1)_above_the_valence_band_eV": [1.32, 1.325, 1.343], "(+1/0)_above_the_valence_band_eV": [2.475, 2.47, 2.468]}}, "run_times": ["HSE06 relaxation and search for lower states of the perfect supercell, in the DFT code (160 atoms): 33 s on one H200.", "HSE06 relaxation and search for lower states, in the DFT code, 3 runs (160 atoms): 32 to 63 s each on one H200.", "HSE06 relaxations and searches for lower states under strain of the perfect supercell, in the DFT code (160 atoms): 53 s on one H100.", "HSE06 relaxations and searches for lower states under strain of the perfect supercell, in the DFT code, 5 runs (160 atoms): 62 to 116 s each on one H200.", "HSE06 relaxations and searches for lower states under strain, in the DFT code (160 atoms): 203 s on one H100.", "HSE06 relaxations and searches for lower states under strain, in the DFT code, 2 runs (160 atoms): 373 to 487 s each on one H200.", "DD-r²SCAN relaxation and search for lower states of the perfect supercell, in the DFT code (160 atoms): 50 s on one H100.", "DD-r²SCAN relaxation and search for lower states, in the DFT code, 3 runs (160 atoms): 42 to 101 s each on one H200.", "r²SCAN relaxation and search for lower states of the perfect supercell, in the DFT code (160 atoms): 91 s on 16 vCPUs (AMD EPYC).", "r²SCAN relaxation and search for lower states, in the DFT code, 3 runs (160 atoms): 200 to 2,018 s each on 16 vCPUs (AMD EPYC, Intel Xeon)."]}